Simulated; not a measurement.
{"formula": "Cm3Ta2N6", "space_group": "I4/mmm", "property": "magnetic ground state among collinear orders", "method": {"name": "r²SCAN", "program": "dft", "known_error": "On compounds of Ce, Yb and the actinides in our tests, it told rightly whether a magnet has a net moment or is an antiferromagnet in 29 of 41, and gave moments to 30 of 43 that have no magnetic order."}, "notes": ["The moments are spins alone, and a site's is that within a sphere whose radius is about 0.4 of its atom's shortest bond.", "A label such as Cm1 counts that element's sites, in the structure's order.", "The values with spin–orbit coupling rest on a further run, with no atom moved and the spins started along c. All the others leave it out.", "Nearly all the compounds of Cm from which the hull is built are copies of like elements' compounds, so a missing competing phase is likelier than usual.", "The fillings of the 5f orbitals in these states weren't compared, so some of the difference between them may not be a coupling of the spins.", "r²SCAN can choose the wrong magnetic order in a metal."], "caution": "Some of these results are doubtful; see the notes after them.", "values": {"magnetic_order": "antiferromagnetic", "kind_of_order_is_decided_in_this_method": true, "net_moment_μB_per_formula_unit": 0.0, "site_moments_μB": {"Cm1": [6.54, -6.54], "Cm2": [6.31, -6.31]}, "with_spin_orbit": {"sizes_of_spin_moments_μB": {"Cm": {"from": 6.13, "to": 6.36}}}, "without_it_on_the_same_k_points": {"sizes_of_spin_moments_μB": {"Cm": {"from": 6.31, "to": 6.55}}}, "list_of_orders": [{"order": "the ground state's order (spins opposed in all of the Cm1–Cm2 pairs at 3.50 Å, half of the Cm2–Cm2 pairs at 3.94 Å, all of the Cm1–Cm1 pairs at 4.02 Å, none of the Cm1–Cm2 pairs at 5.33 Å and none of the Cm2–Cm2 pairs at 5.69 Å)", "energy_meV_per_magnetic_atom": -17.9}, {"order": "spins opposed in half of the Cm1–Cm2 pairs at 3.50 Å, all of the Cm2–Cm2 pairs at 3.94 Å, none of the Cm1–Cm1 pairs at 4.02 Å, half of the Cm1–Cm2 pairs at 5.33 Å and none of the Cm2–Cm2 pairs at 5.69 Å", "energy_meV_per_magnetic_atom": -12.2}, {"order": "spins opposed in none of the Cm1–Cm2 pairs at 3.50 Å, all of the Cm2–Cm2 pairs at 3.94 Å, none of the Cm1–Cm1 pairs at 4.02 Å, none of the Cm1–Cm2 pairs at 5.33 Å and none of the Cm2–Cm2 pairs at 5.69 Å", "energy_meV_per_magnetic_atom": -11.7}, {"order": "parallel spins", "energy_meV_per_magnetic_atom": 0}]}, "structure": {"cell": {"a": 4.021, "c": 19.441}, "sites": [["Cm", "2a", 0, 0, 0], ["Cm", "4e", 0, 0, 0.1799], ["Ta", "4e", 0, 0, 0.399], ["N", "4e", 0, 0, 0.2994], ["N", "8g", 0, 0.5, 0.0844]], "relaxed_in": "r²SCAN", "starting_structure": "a guess, made by putting other elements into another crystal's structure, with its cell estimated from like compounds, by learned potentials and a fit to DFT's volumes"}, "ground_state": {"method": "r²SCAN", "program": "dft", "energy_above_hull_meV_per_atom": 11}, "notes_on_the_results": {"notes": ["By their coarse meshes of k-points, the list's energies can be several meV off.", "Spins are opposed in all of the Cm1–Cm2 pairs at 3.50 Å and in half of the Cm2–Cm2 pairs at 3.94 Å. The pairs that N bridges at over 140° are Cm–N–Cm at 5.33 Å (177°) and 5.69 Å (164°), all parallel.", "This is the lowest state found from nine collinear starts. The list's distances and energies, per Cm, are from rougher runs with fewer k-points, on the structure relaxed from parallel spins. With the two compared states relaxed and with the full k-points, this state lies 21 meV per Cm below parallel spins. The list leaves out further states, from −11.4 up."]}}